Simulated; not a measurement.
{"film": "amorphous Ga–Zn oxide (Ga:Zn = 1:2)", "defect": "one H in an oxygen vacancy", "series": "Single H atoms in oxygen vacancies in amorphous Ga–Zn oxide (Ga:Zn = 1:2), from site to site", "method": "Plane-wave PAW DFT in our DFT code, at the one k-point (¼, ¼, ¼) and at the film's own fixed lattice. r²SCAN found the structures, with the middle of a smooth cutoff at 330 eV in the searches and then at 540 eV. HSE06, DD-PBE0 and HISS are single points at those structures, at 510 eV. DD-PBE0 has 1/ε∞ = 0.302 of exact exchange, by the film's calculated ε∞, and HISS is a double range-separated hybrid. An even number of electrons was relaxed without spin, and then tested for a lower magnetic state in r²SCAN, but in the hybrids only at saddles with a narrow gap. \"HSE06, relaxed\" is no single point, but has each structure converged again in HSE06. At each charge DFT relaxed starting structures about the site, and for a full shell that stayed there a learned potential proposed more. The lowest form at the site was taken, which needn't be the lowest in the cell. Where hops were searched, it then settled, step by step, into any lower minimum that it reaches with its electrons kept, either over less than 0.2 eV or, if that minimum is no hop away, by a way no higher than its lowest hop. Values are for the settled form unless they say otherwise. Only forms with the H on metal were searched, and a hydroxyl beside trapped electrons may lie lower. Further electrons count as the defect's if a metal within 4.2 Å of the H has a good share of them, so their trap may be a new bond beside it. Some starts at −1 moved metals or an O by 1 to 3 Å to make room for one, and how fast such a form arises is unknown. The learned potential followed up only the first round of those starts, and only where that gave a new or lower form. A hop moves an O or H by over 1.5 Å to another site, or changes what an H is bonded to. It keeps any trapped electrons at every minimum and saddle on its way, and in r²SCAN has a barrier back of at least 0.15 eV. Its barrier is r²SCAN's highest saddle over the start, with no zero-point energy or correction for images. Where it has several, those within 0.1 eV of that one were tested too, and some lower ones, as where its prefactor is large. Its rate adds the waiting time over any of them that lengthens the wait by a quarter or more in some method. An untested one may still be the slowest. A rate is along that one way, and counts no time in any minimum but the start. A hop's end may fall further. A single hop may be undone, so these aren't the activation energies of diffusion. Climbing-image nudged elastic bands (NEBs) ran towards the likeliest neighbouring minima. A saddle was sought at each hump, and any that converged was relaxed down both sides, until saddles, or NEBs with no hump, joined the two ends, or a few rounds had run. The lowest hops found are given, with each sort of end in turn. Rates are from harmonic transition-state theory with quantum modes and no thermal expansion, times Skodje and Truhlar's tunnelling factor for a parabolic barrier. A prefactor is one saddle's rate divided by exp(−barrier/kT), so it includes the zero-point energy, which the barrier leaves out. Every method's rate has r²SCAN's prefactor, in which any other mode within 15 cm⁻¹ of zero counts as 15. The modes are the whole cell's, at the lower cutoff. Structures and charges are r²SCAN's. In, Ga and Zn count as bonded to O within 2.65, 2.35 and 2.5 Å, and to H within 2.45, 2.2 and 2.25. A bond to O is broken or made if it passes that by 0.15 Å on both sides. Coordinates are in Å from the O, the vacant site, the H or the middle of two H.", "film's_making": "The film is modelled by 7 cubic, periodic and stoichiometric cells of 156 atoms, with no surface and no hydrogen of their own. A learned potential cooled each from a melt, at 30 K/ps from 1,900 to 700 K, at no pressure. Most compositions were cooled more slowly, but those like this one then tend to crystallise. 1 more of this film's cells was dropped for beginning to crystallise. r²SCAN relaxed the cells to zero pressure, though a cube keeps a shear stress of about 1 GPa, and aged them: it put a vacancy (neutral, and +2) or a proton at each O, or a hydride beside each metal atom, relaxed, undid that and relaxed again, and kept any form that was over 0.04 eV lower with no O–O or metal–metal bond. A wider search can still find lower ones. A sputtered or ALD film isn't made so, and its structure may differ.", "known_errors": "At 34 sites r²SCAN's search was repeated with twice the effort and another seed. Of their 50 lowest barriers, 37 stayed within 0.05 eV. The rest moved by a median of 24%, and three several-fold, mostly as the defect began in another form. At the full cutoff and with opposite finite differences, 12 hops' r²SCAN prefactors moved by 0.08 of a decade (root mean square; 20%), but the harmonic approximation itself wasn't tested. Converged again in cells eight times as large, in r²SCAN at the lower cutoff, 61 barriers moved by 0.10 eV (root mean square; 12% of their mean), and most where the defect rearranges the film widely. Nine more had saddles whose filled level lay over r²SCAN's conduction edge or within 0.3 eV of it, and at least four of those ionised. Even with their electrons kept at the defect, the nine fell by 25% on average (17% in HSE06 at those structures), and two by over 75%. At the same structures, 31 r²SCAN barriers differed in VASP by 0.05 eV (root mean square; 6%). Against the RPA at the same structures, 36 barriers of defects with H were on average 12% lower in r²SCAN, and 7 to 8% in HSE06 and DD-PBE0, while HISS's scattered by 12%. For 24 of bare vacancies, the root mean square difference was 5% in HSE06 and DD-PBE0, 10% in r²SCAN and 14% in HISS.", "lab_check": "We found no measured barrier or rate that is known to be this defect's, so these values are unchecked. Models of films' anneals and transistors' drift that were built on like calculations have missed their tests against measurements.", "cell": {"atoms": "Ga24 Zn48 O84", "side_Å": 12.56, "film's_density_g/cm³": 5.14}, "site": "cell 4, site 120 (Zn4), an O that was chosen at random, apart from its cell's others", "charges": [{"charge": "+1", "start": {"vacant_O_site_in_the_perfect_film": {"its_metals_(and_how_many_O_each_has)": "Zn at 1.96 Å (4 O), Zn at 1.97 Å (4 O), Zn at 1.99 Å (5 O), Zn at 2.00 Å (4 O)", "Bader_charge_e": -1.29, "electron's_potential_energy_over_the_mean_at_O_eV": 0.22}, "hydrogen_is": "H on metal", "hydrogen": [{"nearest_O_Å": 2.534, "its_metals": "Zn at 1.66 Å (3 O), Zn at 1.78 Å (4 O)", "Bader_charge_e": -0.45}]}, "search": "36 relaxations at neighbouring places, 27 NEBs and 26 saddles", "hops": [{"hop": "from H on metal to a hydroxyl", "saddles_on_the_way": 1, "H_moves_Å": [2.05], "film's_change": {"furthest_move": "Zn by 0.48 Å", "bonds_broken": "1 Zn–O"}, "saddle": {"its_unstable_mode_moves_most": "H", "hydrogen": [{"nearest_O_Å": 1.344, "next_O_Å": 2.77, "between_those_O_Å": 3.08, "nearest_O's_metals": "Ga at 1.87 Å (4 O), Zn at 1.90 Å (4 O), Zn at 2.05 Å (4 O)", "its_metals": "Zn at 1.80 Å (3 O), Zn at 2.02 Å (3 O)", "Bader_charge_e": 0.07}], "atoms_within_3.5_Å_of_the_moving_H_xyz": "H 0.00 0.00 0.00; O -0.92 0.97 -0.14; Zn 1.60 -0.02 0.82; Zn 0.03 -2.02 0.06; Ga -2.43 -0.10 0.12; Zn -1.13 1.01 -2.18; O -2.00 -1.86 0.43; Zn -1.06 2.70 0.63; O 1.33 0.50 2.68; O 2.61 1.57 0.16; O -1.79 -0.10 2.51; O -2.61 -0.22 -1.80; O 0.66 1.40 -2.82; Zn 1.92 2.24 -1.72", "imaginary_wavenumber_cm⁻¹": 1231}, "end": {"hydrogen_is": "a hydroxyl", "hydrogen": [{"nearest_O_Å": 0.99, "next_O_Å": 2.96, "between_those_O_Å": 3.11, "nearest_O's_metals": "Ga at 1.90 Å (4 O), Zn at 1.92 Å (4 O), Zn at 2.19 Å (5 O)", "Bader_charge_e": 0.52}], "trapped_electrons": {"of_the_highest_filled_level": "Zn with 3 O has 19% (and gains 0.57 e), Zn with 3 O has 16% (and gains 0.51 e), Zn with 4 O has 6% (and gains 0.09 e)", "closest_of_those_metals": "Zn–Zn at 2.61 Å, against 3.24 in the perfect film"}}, "end_over_the_start_eV": {"r²SCAN": 0.83, "HSE06": 0.81, "DD-PBE0": 0.85, "HISS": 0.95, "HSE06, relaxed": 0.81}, "barrier_eV": {"r²SCAN": 1.22, "HSE06": 1.3, "DD-PBE0": 1.36, "HISS": 1.45, "HSE06, relaxed": 1.29}, "barrier's_range_across_methods": {"eV": 0.23, "percent_of_their_mean": 17}, "zero-point_change_eV": -0.05, "rates": {"100 °C": {"prefactor_THz": 93.0, "log10_of_the_rate_per_second": {"r²SCAN": -2.5, "HSE06": -3.5, "DD-PBE0": -4.4, "HISS": -5.6, "HSE06, relaxed": -3.5}, "range_in_decades": 3.1, "H's_rate_over_D's": 3.4}, "250 °C": {"prefactor_THz": 37.0, "log10_of_the_rate_per_second": {"r²SCAN": 1.8, "HSE06": 1.1, "DD-PBE0": 0.5, "HISS": -0.4, "HSE06, relaxed": 1.1}, "range_in_decades": 2.2, "H's_rate_over_D's": 2.1}, "400 °C": {"prefactor_THz": 27.0, "log10_of_the_rate_per_second": {"r²SCAN": 4.3, "HSE06": 3.7, "DD-PBE0": 3.3, "HISS": 2.6, "HSE06, relaxed": 3.7}, "range_in_decades": 1.7, "H's_rate_over_D's": 1.8}}}, {"hop": "from H on metal to a hydroxyl", "saddles_on_the_way": 1, "H_moves_Å": [2.43], "film's_change": {"furthest_move": "Zn by 0.94 Å", "move_over_0.5_Å": "5 Zn", "bonds_broken": "4 Zn–O", "bonds_made": "1 Ga–O and 3 Zn–O"}, "saddle": {"its_unstable_mode_moves_most": "H", "hydrogen": [{"nearest_O_Å": 1.402, "next_O_Å": 2.73, "between_those_O_Å": 2.79, "nearest_O's_metals": "Zn at 1.90 Å (4 O), Zn at 2.01 Å (5 O), Zn at 2.08 Å (4 O)", "its_metals": "Zn at 1.96 Å (3 O), Zn at 2.00 Å (3 O)", "Bader_charge_e": 0.01}], "atoms_within_3.5_Å_of_the_moving_H_xyz": "H 0.00 0.00 0.00; O -0.36 1.14 -0.73; Zn -0.68 -1.79 -0.41; Zn 1.33 -1.25 0.81; Zn -2.29 0.78 -0.29; Zn 0.82 2.50 -0.13; Zn -0.43 0.27 -2.62; Zn 0.08 0.62 2.60; O -1.79 -1.00 -1.80; O -1.90 1.00 1.85; O 1.46 1.79 1.92; O 3.01 -0.60 0.02; Ga 2.64 0.32 -1.55; O 1.04 -2.89 -0.46; O 1.39 -0.37 -2.76; O 2.65 1.97 -0.68; O 1.70 -1.02 2.74", "imaginary_wavenumber_cm⁻¹": 1278}, "end": {"hydrogen_is": "a hydroxyl", "hydrogen": [{"nearest_O_Å": 0.974, "next_O_Å": 2.65, "between_those_O_Å": 3.37, "nearest_O's_metals": "Zn at 2.00 Å (4 O), Zn at 2.08 Å (4 O), Zn at 2.19 Å (4 O)", "Bader_charge_e": 0.55}], "trapped_electrons": {"of_the_highest_filled_level": "Zn with 3 O has 15% (and gains 0.49 e), Zn with 4 O has 12% (and gains 0.39 e), Zn with 4 O has 9% (and gains 0.25 e)", "closest_of_those_metals": "Zn–Zn at 2.63 Å, against 3.14 in the perfect film"}}, "end_over_the_start_eV": {"r²SCAN": 0.48, "HSE06": 0.46, "DD-PBE0": 0.54, "HISS": 0.74, "HSE06, relaxed": 0.45}, "barrier_eV": {"r²SCAN": 1.51, "HSE06": 1.64, "DD-PBE0": 1.77, "HISS": 2.01, "HSE06, relaxed": 1.64}, "barrier's_range_across_methods": {"eV": 0.5, "percent_of_their_mean": 29}, "zero-point_change_eV": -0.12, "rates": {"100 °C": {"prefactor_THz": 1100.0, "log10_of_the_rate_per_second": {"r²SCAN": -5.3, "HSE06": -7.1, "DD-PBE0": -8.8, "HISS": -12.1, "HSE06, relaxed": -7.1}, "range_in_decades": 6.7, "H's_rate_over_D's": 4.1}, "250 °C": {"prefactor_THz": 270.0, "log10_of_the_rate_per_second": {"r²SCAN": -0.1, "HSE06": -1.4, "DD-PBE0": -2.6, "HISS": -4.9, "HSE06, relaxed": -1.4}, "range_in_decades": 4.8, "H's_rate_over_D's": 2.2}, "400 °C": {"prefactor_THz": 160.0, "log10_of_the_rate_per_second": {"r²SCAN": 2.9, "HSE06": 1.9, "DD-PBE0": 1.0, "HISS": -0.8, "HSE06, relaxed": 1.9}, "range_in_decades": 3.7, "H's_rate_over_D's": 1.8}}}, {"hop": "H moves among the metals", "saddles_on_the_way": 1, "H_moves_Å": [4.61], "film's_change": {"furthest_move": "Zn by 1.32 Å", "move_over_0.5_Å": "5 Zn and 1 O", "bonds_broken": "4 Zn–O", "bonds_made": "4 Zn–O"}, "saddle": {"its_unstable_mode_moves_most": "H", "hydrogen": [{"nearest_O_Å": 2.397, "its_metals": "Zn at 1.60 Å (3 O), Zn at 1.67 Å (4 O)", "Bader_charge_e": -0.42}], "atoms_within_3.5_Å_of_the_moving_H_xyz": "H 0.00 0.00 0.00; Zn -1.13 1.13 0.12; Zn 1.11 -1.21 0.28; O 0.10 -1.88 -1.49; O -0.70 1.08 2.09; O -1.34 1.04 -1.84; Ga -1.16 -0.75 -2.23; O 1.94 -0.36 1.73; Zn -0.92 -0.86 2.41; O 1.66 1.25 -1.95; Zn 1.22 1.37 2.19; O -0.15 -2.45 1.46; O 2.69 -1.74 -0.94; Zn 0.12 1.98 -2.71; Zn -0.47 -3.38 -0.34; Ga 2.86 -0.17 -1.99", "imaginary_wavenumber_cm⁻¹": 304}, "end": {"hydrogen_is": "H on metal", "hydrogen": [{"nearest_O_Å": 2.499, "its_metals": "Zn at 1.67 Å (3 O), Zn at 1.74 Å (3 O)", "Bader_charge_e": -0.43}]}, "end_over_the_start_eV": {"r²SCAN": 0.89, "HSE06": 0.88, "DD-PBE0": 0.88, "HISS": 0.89, "HSE06, relaxed": 0.86}, "barrier_eV": {"r²SCAN": 1.67, "HSE06": 1.74, "DD-PBE0": 1.77, "HISS": 1.86, "HSE06, relaxed": 1.74}, "barrier's_range_across_methods": {"eV": 0.18, "percent_of_their_mean": 10}, "zero-point_change_eV": -0.02, "rates": {"100 °C": {"prefactor_THz": 4.7, "log10_of_the_rate_per_second": {"r²SCAN": -9.9, "HSE06": -10.8, "DD-PBE0": -11.2, "HISS": -12.4, "HSE06, relaxed": -10.9}, "range_in_decades": 2.5, "H's_rate_over_D's": 1.2}, "250 °C": {"prefactor_THz": 4.7, "log10_of_the_rate_per_second": {"r²SCAN": -3.5, "HSE06": -4.0, "DD-PBE0": -4.3, "HISS": -5.2, "HSE06, relaxed": -4.1}, "range_in_decades": 1.8, "H's_rate_over_D's": 1.2}, "400 °C": {"prefactor_THz": 4.9, "log10_of_the_rate_per_second": {"r²SCAN": 0.2, "HSE06": -0.3, "DD-PBE0": -0.5, "HISS": -1.2, "HSE06, relaxed": -0.4}, "range_in_decades": 1.4, "H's_rate_over_D's": 1.2}}}]}], "note_on_the_runs": "A run of rough relaxations has up to four, with the time of all and the steps of the longest.", "run_times": ["rough r²SCAN relaxations of a search, in our DFT code, 9 runs (156 atoms): 526 to 1,691 s each on 4 vCPUs (Intel Xeon).", "rough r²SCAN bands, with their saddles and descents, in our DFT code, 27 runs (156 atoms): 141 to 3,059 s each on 4 vCPUs (AMD EPYC, Intel Xeon).", "r²SCAN saddle search and single point, in our DFT code, 3 runs (156 atoms): 164 to 689 s each on 8 vCPUs (AMD EPYC, Intel Xeon).", "single points in HSE06, DD-PBE0, HISS, with the search for lower states, in our DFT code, 6 runs (156 atoms): 40 to 63 s each on one H100.", "HSE06 saddle search and single point, in our DFT code, 3 runs (156 atoms): 26 to 32 s each on one H100.", "r²SCAN relaxation and single point, in our DFT code, 3 runs (156 atoms): 149 to 535 s each on 8 vCPUs (AMD EPYC, Intel Xeon).", "HSE06 relaxation and single point, in our DFT code, 3 runs (156 atoms): 23 to 36 s each on one H100.", "the whole cell's rough r²SCAN force constants, by finite differences, in our DFT code, 4 runs (156 atoms): 152 to 158 s each on one H100."]}